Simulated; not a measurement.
{"material": "Pnma Cd₂GeAs₄(001) on I4/mmm SrO₂(001)", "family": "junctions of semiconductors and insulators", "design": {"substrate": "SrO2", "film": "Cd2GeAs4", "fit": 1}, "method": "One abrupt interface between two stoichiometric slabs in vacuum, at 0 K, with the film strained to the substrate. Indices are on the axes of each space group's standard setting. Each crystal was relaxed beforehand in r²SCAN+rVV10 in VASP. The learned potential PET-MAD ranked its faces and endings, and with D3 chose the arrangement, and but for magnetic metals and some other magnets set the film's thinning and inner displacements and each slab's far face, which DFT holds as they are. r²SCAN+rVV10 in our DFT code (PAW, 480 eV, dipole correction) relaxed up to 6 Å on each side of the interface, and the same atoms of each slab alone, for up to three pairs of endings. The values are those of the pair with the highest work of separation less the cost of its two cuts, which is the potential's less what the bare slabs gain in DFT. Band edges are those of the unstrained bulk crystals in HSE06, plus any spin–orbit shift, lined up by the atoms' potentials in each slab's middle, and followed to the interface along any field there. The spin–orbit shifts of SrO₂ and Cd₂GeAs₄ are from r²SCAN in VASP.", "check_against_measurements": {"summary": "The valence offsets were compared with published measurements on 103 pairs, whatever face was measured, and the conduction offsets on 40, many of them derived from measured gaps. They were 0.91 and 0.93 eV off (root mean square). Half of the valence offsets were within 0.38 eV, but 19 missed by over 1 eV, and the worst by 3.9 eV. Sorted afterwards, those with a face that is said to be made neutral by a partly filled plane, or with a warning of a field, did no better than predicting no change, and those with a gap of over 6 eV were about 1.2 eV off. The work and the dipole are unchecked. About a fifth of the library was added after this comparison: most of its magnets, ordered alloys and semimetals, every crystal of over 24 atoms, and those with Pr, Nd or a noble gas.", "properties": {"valence offset": {"bar": "missed, with a mean error in a change of 0.92 eV, against a bar of 0.35 and 1.76 for predicting no change", "least_change_taken_as_resolved": "0.95 eV"}, "conduction offset": {"bar": "missed, with a mean error in a change of 0.70 eV, against a bar of 0.35 and 1.42 for predicting no change", "least_change_taken_as_resolved": "0.95 eV"}}}, "known_limit": "Our DFT code often warns that a k-mesh, which is shifted off Γ, lacks the crystal's symmetry. For 107 bulk crystals with that warning, the HSE06 gaps were within 0.1 eV of VASP's. Its effect on the slabs is untested.", "warnings": ["Only those faces of Cd₂GeAs₄ that have small cells were tried, so it may have one of lower energy.", "Nothing tests how far the two crystals would react in time, or whether this interface could be grown. Other faces, endings or oxygen contents can give very different values."], "caution": "Some of these results are doubtful; see the notes after them.", "substrate": {"formula": "SrO2", "space_group": "I4/mmm", "lattice_lengths_A": [3.532, 3.532, 6.64], "face": "(001)", "cells_in_the_ending": 1, "outer_planes_before_relaxing": "O, Sr at 0.7 Å, O at 1.5 Å", "on_the_relaxed_bare_face": "each element's outermost atom lies at a depth of 0.0 Å for O and 0.8 Å for Sr", "hse06_gap_eV": 4.7, "r2scan_rvv10_gap_without_spin_orbit_coupling_eV": 3.46, "spin_orbit_coupling_included": true, "bare_ionisation_energy_eV": 5.97, "bare_electron_affinity_eV": 1.27}, "film": {"formula": "Cd2GeAs4", "space_group": "Pnma", "lattice_lengths_A": [7.23, 7.416, 12.73], "face": "(001)", "cells_in_the_ending": 1, "outer_planes_before_relaxing": "As₂, Cd₂ at 0.6 Å, GeAs at 1.2 Å, As at 1.7 Å", "on_the_relaxed_bare_face": "each element's outermost atom lies at a depth of 0.0 Å for As, 1.1 Å for Cd and 1.4 Å for Ge", "note": "The lattice lengths are the unstrained crystal's, and the bare levels the strained film's.", "hse06_gap_eV": 0.73, "r2scan_rvv10_gap_without_spin_orbit_coupling_eV": 0.57, "spin_orbit_coupling_included": true, "bare_ionisation_energy_eV": 4.74, "bare_electron_affinity_eV": 4.01}, "fit": "1 cell of Cd₂GeAs₄(001) on 4 of SrO₂(001), with [010] along [100], in 49.9 Å² and 128 atoms; the film is strained by −2.3% and −4.8% in the plane and +3.5% along its normal", "values": {"valence_offset_eV": 2.0, "conduction_offset_eV": -1.97, "work_of_separation_J_per_m2": 0.73, "shortest_distance_across_A": 1.72, "interface_dipole_eV": 0.77, "alignment": "straddling (type I), with the lower conduction edge in Cd₂GeAs₄ and the higher valence edge in Cd₂GeAs₄"}, "standard_errors": {}, "definitions": {"valence_offset_eV": "The film's valence edge less the substrate's.", "conduction_offset_eV": "The film's conduction edge less the substrate's.", "work_of_separation_J_per_m2": "The energy to part the interface into two relaxed slabs, with the film still strained.", "shortest_distance_across_A": "The shortest distance between an atom of the substrate and one of the film.", "interface_dipole_eV": "How far joining raises the film's levels against the substrate's, from where a common vacuum level puts them."}, "search": ["the learned potential PET-MAD, with D3's dispersion, relaxed 32 placings, and has a work of separation of 0.74 J/m² for this one", "SrO₂ ends, before relaxing and in one cell of its face, in O, Sr at 0.7 Å, O at 1.5 Å", "Cd₂GeAs₄ ends, before relaxing and in one cell of its face, in As₂, Cd₂ at 0.6 Å, GeAs at 1.2 Å, As at 1.7 Å"], "other_endings": [], "bonding": "shortest distance across 1.72 Å (As–O, the film's atom first); contacts within 1.17 times their covalent radii and 0.7 Å of both atoms' shortest: As–O 2.0 per nm² at 1.72 Å, Cd–O 2.0 per nm² at 2.33 Å, As–Sr 2.0 per nm² at 3.29 Å", "structure": {"cell_A": [[7.063, 0.0, 0.0], [0.0, 7.063, 0.0], [0.0, 0.0, 60.48]], "symbols": "O Sr O O Sr O O Sr O O Sr O O Sr O O Sr O O Sr O O Sr O O Sr O O Sr O O Sr O O Sr O O Sr O O Sr O O Sr O O Sr O O Sr O O Sr O O Sr O O Sr O O Sr O O Sr O O Sr O O Sr O As As Cd Cd Ge As As As As Ge Cd Cd As As As As Cd Cd Ge As As As As Ge Cd Cd As As As As Cd Cd Ge As As As As Ge Cd Cd As As As As Cd Cd Ge As As As As Ge Cd Cd As As", "substrate_atoms": 72, "positions_from_the_learned_potential_A": [[3.53, 3.52, 7.83], [1.76, 1.76, 8.63], [3.53, 3.53, 9.34], [1.76, 1.77, 11.18], [7.06, 0.0, 11.93], [1.77, 1.77, 12.67], [0.0, 0.0, 14.49], [1.77, 1.77, 15.24], [0.0, 0.0, 15.99], [1.77, 1.77, 17.81], [0.0, 0.0, 18.56], [1.77, 1.77, 19.31], [0.0, 0.0, 21.13], [1.78, 1.75, 21.71], [0.05, 0.1, 22.63], [1.78, 1.78, 25.43], [7.0, 6.98, 25.2], [1.7, 1.27, 26.85], [3.53, 7.06, 7.83], [1.76, 5.29, 8.63], [3.53, 7.06, 9.34], [1.76, 5.3, 11.18], [7.06, 3.53, 11.93], [1.77, 5.3, 12.67], [0.0, 3.53, 14.49], [1.77, 5.3, 15.24], [0.0, 3.53, 15.99], [1.77, 5.3, 17.81], [0.0, 3.53, 18.56], [1.77, 5.3, 19.31], [0.0, 3.53, 21.13], [1.77, 5.3, 21.85], [0.06, 3.42, 22.62], [1.83, 5.34, 24.31], [6.96, 3.57, 25.02], [1.57, 5.2, 25.78], [7.06, 3.52, 7.83], [5.29, 1.76, 8.63], [7.06, 3.53, 9.34], [5.29, 1.77, 11.18], [3.53, 0.0, 11.93], [5.3, 1.77, 12.67], [3.53, 0.0, 14.49], [5.3, 1.77, 15.24], [3.53, 0.0, 15.99], [5.3, 1.77, 17.81], [3.53, 0.0, 18.56], [5.3, 1.77, 19.31], [3.53, 0.0, 21.13], [5.29, 1.75, 21.84], [3.49, 0.08, 22.63], [5.23, 1.73, 24.6], [3.56, 6.94, 25.25], [5.3, 1.79, 26.11], [7.06, 7.06, 7.83], [5.29, 5.29, 8.63], [7.06, 7.06, 9.34], [5.29, 5.3, 11.18], [3.53, 3.53, 11.93], [5.3, 5.3, 12.67], [3.53, 3.53, 14.49], [5.3, 5.3, 15.24], [3.53, 3.53, 15.99], [5.3, 5.3, 17.81], [3.53, 3.53, 18.56], [5.3, 5.3, 19.31], [3.53, 3.53, 21.13], [5.3, 5.31, 22.03], [3.49, 3.44, 22.62], [5.37, 5.3, 24.49], [3.59, 3.65, 25.1], [4.11, 5.24, 26.95], [0.17, 1.27, 52.65], [3.56, 1.28, 52.65], [3.58, 5.97, 51.56], [0.16, 5.97, 51.56], [5.4, 1.93, 51.24], [1.87, 2.35, 51.29], [5.4, 4.29, 50.7], [1.87, 5.83, 49.5], [5.4, 0.7, 49.05], [1.86, 1.12, 49.11], [3.86, 4.49, 48.4], [6.96, 4.47, 48.41], [0.01, 1.91, 47.81], [3.72, 1.92, 47.83], [0.04, 5.41, 45.91], [3.74, 5.47, 45.91], [3.81, 1.0, 45.33], [7.02, 0.92, 45.33], [1.91, 4.61, 44.63], [5.41, 4.27, 44.64], [1.87, 2.27, 44.08], [5.43, 0.89, 43.09], [1.88, 5.96, 42.54], [5.38, 5.62, 42.55], [3.48, 2.16, 41.84], [0.27, 2.24, 41.84], [0.18, 4.81, 41.27], [3.55, 4.76, 41.27], [0.17, 1.28, 39.32], [3.54, 1.22, 39.33], [3.49, 5.69, 38.75], [0.28, 5.76, 38.76], [5.38, 2.09, 38.04], [1.87, 2.42, 38.05], [5.43, 4.42, 37.5], [1.87, 5.8, 36.51], [5.4, 0.73, 35.95], [1.9, 1.07, 35.96], [3.81, 4.53, 35.27], [7.03, 4.46, 35.25], [0.04, 1.88, 34.68], [3.73, 1.94, 34.68], [0.07, 5.51, 32.83], [3.69, 5.49, 32.79], [3.78, 1.02, 32.12], [6.98, 1.02, 32.12], [1.86, 4.6, 31.48], [5.45, 4.2, 31.74], [1.84, 2.26, 30.87], [5.37, 0.74, 29.83], [1.82, 5.86, 29.34], [5.43, 5.39, 29.64], [3.29, 1.71, 28.49], [0.16, 2.19, 28.55], [0.04, 4.81, 28.08], [3.59, 4.48, 28.4]], "relaxed_positions_A": [[3.53, 3.52, 7.83], [1.76, 1.76, 8.63], [3.53, 3.53, 9.34], [1.76, 1.77, 11.18], [7.06, 0.0, 11.93], [1.77, 1.77, 12.67], [0.0, 0.0, 14.49], [1.77, 1.77, 15.24], [0.0, 0.0, 15.99], [1.77, 1.77, 17.81], [0.0, 0.0, 18.56], [1.77, 1.77, 19.31], [0.0, 0.0, 21.13], [1.77, 1.75, 21.71], [0.06, 0.11, 22.62], [1.78, 1.79, 25.44], [7.0, 6.99, 25.21], [1.72, 1.24, 26.83], [3.53, 7.06, 7.83], [1.76, 5.29, 8.63], [3.53, 7.06, 9.34], [1.76, 5.3, 11.18], [7.06, 3.53, 11.93], [1.77, 5.3, 12.67], [0.0, 3.53, 14.49], [1.77, 5.3, 15.24], [0.0, 3.53, 15.99], [1.77, 5.3, 17.81], [0.0, 3.53, 18.56], [1.77, 5.3, 19.31], [0.0, 3.53, 21.13], [1.76, 5.3, 21.86], [0.06, 3.42, 22.61], [1.84, 5.33, 24.3], [6.96, 3.57, 25.02], [1.56, 5.21, 25.75], [7.06, 3.52, 7.83], [5.29, 1.76, 8.63], [7.06, 3.53, 9.34], [5.29, 1.77, 11.18], [3.53, 0.0, 11.93], [5.3, 1.77, 12.67], [3.53, 0.0, 14.49], [5.3, 1.77, 15.24], [3.53, 0.0, 15.99], [5.3, 1.77, 17.81], [3.53, 0.0, 18.56], [5.3, 1.77, 19.31], [3.53, 0.0, 21.13], [5.29, 1.76, 21.87], [3.48, 0.09, 22.62], [5.23, 1.72, 24.55], [3.55, 6.95, 25.23], [5.28, 1.8, 26.06], [7.06, 7.06, 7.83], [5.29, 5.29, 8.63], [7.06, 7.06, 9.34], [5.29, 5.3, 11.18], [3.53, 3.53, 11.93], [5.3, 5.3, 12.67], [3.53, 3.53, 14.49], [5.3, 5.3, 15.24], [3.53, 3.53, 15.99], [5.3, 5.3, 17.81], [3.53, 3.53, 18.56], [5.3, 5.3, 19.31], [3.53, 3.53, 21.13], [5.3, 5.32, 22.05], [3.48, 3.43, 22.62], [5.37, 5.31, 24.47], [3.58, 3.65, 25.09], [4.1, 5.25, 26.9], [0.17, 1.28, 52.67], [3.56, 1.29, 52.67], [3.58, 5.98, 51.58], [0.16, 5.98, 51.58], [5.4, 1.94, 51.26], [1.87, 2.36, 51.31], [5.4, 4.3, 50.72], [1.87, 5.84, 49.52], [5.4, 0.71, 49.08], [1.86, 1.13, 49.14], [3.86, 4.5, 48.42], [6.96, 4.48, 48.44], [0.02, 1.92, 47.84], [3.72, 1.93, 47.85], [0.05, 5.42, 45.93], [3.74, 5.48, 45.93], [3.81, 1.01, 45.35], [7.03, 0.93, 45.35], [1.91, 4.62, 44.65], [5.41, 4.28, 44.66], [1.87, 2.28, 44.1], [5.43, 0.9, 43.12], [1.88, 5.97, 42.56], [5.39, 5.63, 42.57], [3.49, 2.17, 41.86], [0.27, 2.24, 41.86], [0.19, 4.82, 41.29], [3.55, 4.77, 41.29], [0.18, 1.28, 39.35], [3.54, 1.23, 39.35], [3.49, 5.7, 38.77], [0.28, 5.77, 38.78], [5.38, 2.09, 38.06], [1.87, 2.43, 38.07], [5.43, 4.43, 37.52], [1.87, 5.8, 36.53], [5.41, 0.74, 35.97], [1.9, 1.08, 35.98], [3.81, 4.54, 35.29], [7.03, 4.46, 35.28], [0.04, 1.89, 34.7], [3.73, 1.94, 34.7], [0.06, 5.49, 32.81], [3.71, 5.49, 32.79], [3.83, 1.04, 32.15], [6.95, 1.01, 32.14], [1.88, 4.58, 31.5], [5.43, 4.19, 31.72], [1.84, 2.24, 30.9], [5.36, 0.74, 29.79], [1.81, 5.86, 29.35], [5.44, 5.4, 29.63], [3.28, 1.73, 28.49], [0.2, 2.18, 28.57], [0.06, 4.8, 28.07], [3.59, 4.51, 28.36]], "largest_force_eV_per_A": 0.029}, "notes_on_the_results": {"warnings": ["The joined cell has rearranged, moving an atom of O in SrO₂ by 1.5 Å, and another search could end elsewhere.", "The crystals have begun to react or mix, and the values include that. These atoms have lost at least half of their shortest bonds to their own crystal, and are bonded to the other: 1 O of SrO₂ (from O to As).", "The comparison with measurements had no search of the whole zone, and took every spin–orbit shift from r²SCAN, so it doesn't test how the edges of Cd₂GeAs₄ are found here."]}, "run_times": ["structure search with the learned potential PET-MAD and D3 (128 atoms): 249 s on 16 vCPUs (AMD EPYC).", "r²SCAN+rVV10 potentials and edges of a bulk crystal in our DFT code, 2 runs (3 to 28 atoms): 7 to 20 s each on 16 vCPUs (AMD EPYC, Intel Xeon).", "HSE06 band edges of a bulk crystal in our DFT code (3 atoms): 8 s on 16 vCPUs (Intel Xeon).", "HSE06 band edges of a bulk crystal in our DFT code (28 atoms): 53 s on 60 vCPUs (AMD EPYC).", "r²SCAN+rVV10 relaxation of a slab in our DFT code, 3 runs (56 to 128 atoms): 53 to 591 s each on 16 vCPUs (AMD EPYC, Intel Xeon).", "r²SCAN+rVV10 single point of a slab in our DFT code, 3 runs (56 to 128 atoms): 105 to 266 s each on 16 vCPUs (AMD EPYC, Intel Xeon).", "HSE06 band edges of SrO₂, at listed points and over the zone, in our DFT code (3 atoms): 11 s on 16 vCPUs (Intel Xeon).", "HSE06 band edges of Cd₂GeAs₄, at listed points and over the zone, in our DFT code (28 atoms): 30 s on 16 vCPUs (AMD EPYC)."]}